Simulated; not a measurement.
{"series": "B at the grain boundaries of Rh (fcc)", "what_changes": "the boundary", "about": "These values are gathered from the members' own records, and the series may have further members that aren't given here. A pair of members is compared in the methods that have both. The methods disagree on it if two put it in opposite orders, each by more than any stated margin, and it's otherwise too close to tell if one is within that margin. Signs are counted likewise. A percentage is null where the mean size is within the margin. Agreement between methods doesn't show that they're right.", "quantities": [{"quantity": "segregation energy, in eV: the guest's lowest form at the boundary less its lowest in the bulk, so negative where it's bound", "methods_and_checks": ["r²SCAN relaxations, from a learned potential's search, with the other methods as single points on those structures, scaled to their own lattices. They're at 0 K, with one guest in a small periodic cell. In our tests on 14 cases in metals, twice the area moved the lowest segregation energy by 0.04 eV on average (6% of the mean size, and at most 0.20 eV), and the change in the work of separation by 0.05 eV on average (5% of the mean size, and at most 0.39 eV). Harder searches on other potentials found a form over 0.05 eV lower, in the bulk or at the boundary, in none of 40 random cases, and on the faces in 1 of 40. This sort missed its lab check, of segregation energies in metals. Differences between guests' enthalpies in one metal were off by 0.43 eV, or 139% of their measured size. The median of three of our higher-energy boundaries stood for a polycrystal. Ours is the lowest site's energy at 0 K, while a measurement is made hot, and averages over many sites."], "members": [{"member": "Σ3 (111)[1-10] symmetric tilt boundary", "r²SCAN": 0.01, "PBEsol": 0.0, "RPBE": 0.0}, {"member": "Σ11 (113)[1-10] symmetric tilt boundary", "r²SCAN": -0.84, "PBEsol": -0.98, "RPBE": -0.76}, {"member": "Σ3 (112)[1-10] symmetric tilt boundary", "r²SCAN": -1.08, "PBEsol": -1.25, "RPBE": -0.95}, {"member": "Σ9 (221)[1-10] symmetric tilt boundary", "r²SCAN": -1.08, "PBEsol": -1.26, "RPBE": -0.91}, {"member": "Σ5 (001) twist boundary", "r²SCAN": -0.96, "PBEsol": -1.1, "RPBE": -0.84}, {"member": "Σ9 (114)[1-10] symmetric tilt boundary", "r²SCAN": -0.62, "PBEsol": -0.65, "RPBE": -0.53}, {"member": "Σ7 (321)[-111] symmetric tilt boundary", "r²SCAN": -1.07, "PBEsol": -1.3, "RPBE": -0.93}, {"member": "Σ5 (210)[001] symmetric tilt boundary", "r²SCAN": -1.2, "PBEsol": -1.27, "RPBE": -1.04}, {"member": "Σ5 (310)[001] symmetric tilt boundary", "r²SCAN": -1.08, "PBEsol": -1.28, "RPBE": -0.92}], "agreement": {"margin": 0.05, "all methods": {"on_each_member's_sign": {"agree": 8, "disagree": 0, "too_close_to_tell": 1}, "on_each_pair's_order": {"agree": 26, "disagree": 0, "too_close_to_tell": 10}}, "PBEsol against r²SCAN": {"on_each_member's_sign": {"agree": 8, "disagree": 0, "too_close_to_tell": 1}, "on_each_pair's_order": {"agree": 26, "disagree": 0, "too_close_to_tell": 10}, "mean_difference": -0.13, "mean_absolute_difference_as_percent_of_the_mean_size": 14.7, "mean_absolute_difference_in_changes_between_members_as_percent_of_their_mean_size": 24.0}, "RPBE against r²SCAN": {"on_each_member's_sign": {"agree": 8, "disagree": 0, "too_close_to_tell": 1}, "on_each_pair's_order": {"agree": 30, "disagree": 0, "too_close_to_tell": 6}, "mean_difference": 0.116, "mean_absolute_difference_as_percent_of_the_mean_size": 13.4, "mean_absolute_difference_in_changes_between_members_as_percent_of_their_mean_size": 16.4}}}, {"quantity": "change in the ideal work of separation, in eV for each guest, when the boundary is parted into two free faces, with the guest in its lowest form on or just under either face", "methods_and_checks": ["r²SCAN relaxations, from a learned potential's search, with the other methods as single points on those structures, scaled to their own lattices. They're at 0 K, with one guest in a small periodic cell. In our tests on 14 cases in metals, twice the area moved the lowest segregation energy by 0.04 eV on average (6% of the mean size, and at most 0.20 eV), and the change in the work of separation by 0.05 eV on average (5% of the mean size, and at most 0.39 eV). Harder searches on other potentials found a form over 0.05 eV lower, in the bulk or at the boundary, in none of 40 random cases, and on the faces in 1 of 40. This sort passed its lab check, of the sign of a guest's effect on cohesion in metals. Most of those measurements are loose, and the size of the change is unchecked."], "members": [{"member": "Σ3 (111)[1-10] symmetric tilt boundary", "note": "In r²SCAN, on the faces, the cell without the guest is magnetic, which may be an artefact.", "r²SCAN": -0.33, "PBEsol": -0.32, "RPBE": -0.26}, {"member": "Σ11 (113)[1-10] symmetric tilt boundary", "r²SCAN": -0.12, "PBEsol": -0.03, "RPBE": 0.0}, {"member": "Σ3 (112)[1-10] symmetric tilt boundary", "r²SCAN": 0.13, "PBEsol": 0.26, "RPBE": 0.2}, {"member": "Σ9 (221)[1-10] symmetric tilt boundary", "note": "In r²SCAN, on the faces, the cell without the guest is magnetic, which may be an artefact.", "r²SCAN": 0.46, "PBEsol": 0.58, "RPBE": 0.48}, {"member": "Σ5 (001) twist boundary", "r²SCAN": -0.31, "PBEsol": -0.18, "RPBE": -0.17}, {"member": "Σ9 (114)[1-10] symmetric tilt boundary", "note": "Relaxed again without the guest, the host of the lowest form on the faces ends in another form, 0.54 eV below the clean parted cell in r²SCAN. The guest's energies there count from that host. If it takes that form only once the guest has gone, they're too high by as much. In r²SCAN, on the faces, the cell without the guest is magnetic, which may be an artefact. So its faces are metastable, and the value of a guest that disturbs them is unsure by up to about 0.5 eV.", "r²SCAN": -0.63, "PBEsol": -0.62, "RPBE": -0.48}, {"member": "Σ7 (321)[-111] symmetric tilt boundary", "note": "In r²SCAN, on the faces, the cell without the guest is magnetic, which may be an artefact.", "r²SCAN": 0.13, "PBEsol": 0.28, "RPBE": 0.17}, {"member": "Σ5 (210)[001] symmetric tilt boundary", "note": "In r²SCAN, on the faces, the cell without the guest is magnetic, which may be an artefact.", "r²SCAN": 0.21, "PBEsol": 0.25, "RPBE": 0.27}, {"member": "Σ5 (310)[001] symmetric tilt boundary", "r²SCAN": -0.03, "PBEsol": 0.14, "RPBE": 0.03}], "agreement": {"margin": 0.05, "all methods": {"on_each_member's_sign": {"agree": 7, "disagree": 0, "too_close_to_tell": 2}, "on_each_pair's_order": {"agree": 31, "disagree": 0, "too_close_to_tell": 5}}, "PBEsol against r²SCAN": {"on_each_member's_sign": {"agree": 7, "disagree": 0, "too_close_to_tell": 2}, "on_each_pair's_order": {"agree": 32, "disagree": 0, "too_close_to_tell": 4}, "mean_difference": 0.0944, "mean_absolute_difference_as_percent_of_the_mean_size": 36.2, "mean_absolute_difference_in_changes_between_members_as_percent_of_their_mean_size": 18.0}, "RPBE against r²SCAN": {"on_each_member's_sign": {"agree": 7, "disagree": 0, "too_close_to_tell": 2}, "on_each_pair's_order": {"agree": 33, "disagree": 0, "too_close_to_tell": 3}, "mean_difference": 0.0811, "mean_absolute_difference_as_percent_of_the_mean_size": 31.1, "mean_absolute_difference_in_changes_between_members_as_percent_of_their_mean_size": 13.4}}}]}